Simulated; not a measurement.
{"material": "P6₃/mmc Sc₂O₂S(0001) on I4₁/amd LuVO₄(100)", "family": "junctions of semiconductors and insulators", "design": {"substrate": "LuVO4", "film": "Sc2O2S", "fit": 1}, "method": "One abrupt interface between two stoichiometric slabs in vacuum, at 0 K, with the film strained to the substrate. Indices are on the axes of each space group's standard setting. Each crystal was relaxed beforehand in r²SCAN+rVV10 in VASP. The learned potential PET-MAD ranked its faces and endings, and with D3 chose the arrangement, and but for magnetic metals and some other magnets set the film's thinning and inner displacements and each slab's far face, which DFT holds as they are. r²SCAN+rVV10 in our DFT code (PAW, 480 eV, dipole correction) relaxed up to 6 Å on each side of the interface, and the same atoms of each slab alone, for up to three pairs of endings. The values are those of the pair with the highest work of separation less the cost of its two cuts, which is the potential's less what the bare slabs gain in DFT. Band edges are those of the unstrained bulk crystals in HSE06, plus any spin–orbit shift from r²SCAN in VASP, lined up by the atoms' potentials in each slab's middle, and followed to the interface along any field there.", "check_against_measurements": {"summary": "The valence offsets were compared with published measurements on 103 pairs, whatever face was measured, and the conduction offsets on 40, many of them derived from measured gaps. They were 0.91 and 0.93 eV off (root mean square). Half of the valence offsets were within 0.38 eV, but 19 missed by over 1 eV, and the worst by 3.9 eV. Sorted afterwards, those with a face that is said to be made neutral by a partly filled plane, or with a warning of a field, did no better than predicting no change, and those with a gap of over 6 eV were about 1.2 eV off. The work and the dipole are unchecked. About a fifth of the library was added after this comparison: most of its magnets, ordered alloys and semimetals, every crystal of over 24 atoms, and those with Pr, Nd or a noble gas.", "properties": {"valence offset": {"bar": "missed, with a mean error in a change of 0.92 eV, against a bar of 0.35 and 1.76 for predicting no change", "least_change_taken_as_resolved": "0.95 eV"}, "conduction offset": {"bar": "missed, with a mean error in a change of 0.70 eV, against a bar of 0.35 and 1.42 for predicting no change", "least_change_taken_as_resolved": "0.95 eV"}}}, "known_limit": "Where our DFT code holds a lanthanide's 4f shell in the core, it uses pslibrary's PAW files with an added f projector. That projector was set by agreement with VASP, so a repeat in VASP isn't wholly independent.", "warnings": ["The 4f electrons of Lu are held in the core, as for a trivalent atom, by pslibrary's PAW files with an added f projector that was set by agreement with VASP.", "Nothing tests how far the two crystals would react in time, or whether this interface could be grown. Other faces, endings or oxygen contents can give very different values."], "substrate": {"formula": "LuVO4", "space_group": "I4_1/amd", "lattice_lengths_A": [6.945, 6.945, 6.195], "face": "(100)", "cells_in_the_ending": 1, "outer_planes_before_relaxing": "O₂, Lu₂V₂O₄ at 1.3 Å, O₂ at 2.6 Å", "on_the_relaxed_bare_face": "each element's outermost atom lies at a depth of 0.0 Å for O, 1.2 Å for V and 1.3 Å for Lu", "hse06_gap_eV": 4.42, "r2scan_rvv10_gap_without_spin_orbit_coupling_eV": 3.26, "spin_orbit_coupling_included": true, "bare_ionisation_energy_eV": 8.71, "bare_electron_affinity_eV": 4.29}, "film": {"formula": "Sc2O2S", "space_group": "P6_3/mmc", "lattice_lengths_A": [3.527, 3.527, 12.538], "face": "(0001)", "cells_in_the_ending": 1, "outer_planes_before_relaxing": "O, Sc at 0.5 Å, S at 2.3 Å", "on_the_relaxed_bare_face": "each element's outermost atom lies at a depth of 0.0 Å for O, 0.6 Å for Sc and 2.4 Å for S", "note": "The lattice lengths are the unstrained crystal's, and the bare levels the strained film's.", "hse06_gap_eV": 3.24, "r2scan_rvv10_gap_without_spin_orbit_coupling_eV": 2.39, "spin_orbit_coupling_included": false, "bare_ionisation_energy_eV": 5.95, "bare_electron_affinity_eV": 2.71}, "fit": "4 cells of Sc₂O₂S(0001) on 1 of LuVO₄(100), with [1-100] along [001], in 43.0 Å² and 132 atoms; the film is strained by +1.4% and −1.6% in the plane and +0.2% along its normal", "values": {"valence_offset_eV": 1.99, "conduction_offset_eV": 0.82, "work_of_separation_J_per_m2": 1.02, "shortest_distance_across_A": 2.08, "interface_dipole_eV": -0.76, "alignment": "staggered (type II), with the lower conduction edge in LuVO₄ and the higher valence edge in Sc₂O₂S"}, "standard_errors": {}, "definitions": {"valence_offset_eV": "The film's valence edge less the substrate's.", "conduction_offset_eV": "The film's conduction edge less the substrate's.", "work_of_separation_J_per_m2": "The energy to part the interface into two relaxed slabs, with the film still strained.", "shortest_distance_across_A": "The shortest distance between an atom of the substrate and one of the film.", "interface_dipole_eV": "How far joining raises the film's levels against the substrate's, from where a common vacuum level puts them."}, "search": ["the learned potential PET-MAD, with D3's dispersion, relaxed 32 placings, and has a work of separation of 1.06 J/m² for this one", "LuVO₄ ends, before relaxing and in one cell of its face, in O₂, Lu₂V₂O₄ at 1.3 Å, O₂ at 2.6 Å", "Sc₂O₂S ends, before relaxing and in one cell of its face, in O, Sc at 0.5 Å, S at 2.3 Å"], "other_endings": [], "bonding": "shortest distance across 2.08 Å (Sc–O, the film's atom first); contacts within 1.17 times their covalent radii and 0.7 Å of both atoms' shortest: Sc–O 4.6 per nm² at 2.08–2.11 Å, O–Lu 4.6 per nm² at 2.32–2.39 Å", "structure": {"cell_A": [[6.195, 0.0, 0.0], [0.0, 6.945, 0.0], [0.0, 0.0, 51.84]], "symbols": "O O Lu Lu V V O O O O O O O O Lu Lu V V O O O O O O O O Lu Lu V V O O O O O O O O Lu Lu V V O O O O O O O O Lu Lu V V O O O O O O O O Lu Lu V V O O O O O O O Sc S Sc O O Sc S Sc O O Sc S Sc O O Sc S Sc O O Sc S Sc O O Sc S Sc O O Sc S Sc O O Sc S Sc O O Sc S Sc O O Sc S Sc O O Sc S Sc O O Sc S Sc O", "substrate_atoms": 72, "positions_from_the_learned_potential_A": [[5.01, 3.47, 6.6], [5.84, 0.0, 6.6], [1.53, 6.94, 7.93], [3.13, 3.47, 7.93], [6.17, 3.47, 7.77], [4.67, 6.94, 7.77], [1.12, 2.18, 7.72], [3.53, 1.29, 7.73], [1.13, 4.76, 7.72], [3.53, 5.65, 7.72], [5.71, 6.94, 9.16], [5.14, 3.47, 9.16], [2.0, 6.94, 10.05], [2.66, 3.47, 10.05], [4.67, 3.47, 11.33], [6.18, 0.0, 11.33], [3.09, 6.94, 11.36], [1.56, 3.47, 11.36], [4.17, 5.64, 11.37], [0.47, 4.78, 11.36], [4.18, 1.3, 11.36], [0.48, 2.17, 11.36], [2.64, 3.47, 12.67], [2.0, 0.0, 12.67], [5.1, 3.47, 13.52], [5.74, 6.95, 13.52], [1.55, 0.0, 14.83], [3.1, 3.47, 14.83], [0.0, 3.47, 14.83], [4.65, 0.0, 14.83], [1.1, 2.16, 14.83], [3.55, 1.31, 14.83], [1.1, 4.78, 14.83], [3.55, 5.64, 14.83], [5.74, 0.0, 16.14], [5.1, 3.47, 16.14], [2.0, 0.0, 17.0], [2.64, 3.47, 17.0], [4.65, 3.47, 18.31], [0.0, 0.0, 18.31], [3.1, 0.0, 18.31], [1.55, 3.47, 18.31], [4.19, 5.64, 18.31], [0.45, 4.78, 18.31], [4.19, 1.31, 18.31], [0.45, 2.16, 18.31], [2.64, 3.47, 19.62], [2.0, 0.0, 19.62], [5.1, 3.47, 20.47], [5.74, 6.95, 20.47], [1.55, 0.0, 21.77], [3.1, 3.48, 21.78], [6.18, 3.48, 21.79], [4.66, 0.0, 21.79], [1.07, 2.17, 21.8], [3.57, 1.3, 21.77], [1.08, 4.78, 21.79], [3.57, 5.65, 21.77], [5.72, 0.0, 23.13], [5.11, 3.48, 23.11], [2.08, 0.0, 23.93], [2.66, 3.48, 23.94], [4.64, 3.48, 25.37], [6.14, 0.01, 25.34], [3.08, 0.01, 25.28], [1.5, 3.48, 25.17], [4.17, 5.65, 25.41], [0.41, 4.79, 25.2], [4.18, 1.31, 25.41], [0.41, 2.16, 25.2], [2.51, 3.48, 26.51], [1.88, 0.01, 26.48], [6.02, 0.0, 45.24], [4.98, 1.74, 44.67], [3.96, 0.0, 42.88], [4.99, 1.74, 41.09], [6.03, 0.0, 40.58], [4.97, 1.74, 38.95], [6.02, 0.0, 38.42], [3.94, 0.0, 36.63], [6.02, 0.0, 34.83], [4.97, 1.74, 34.3], [6.07, 0.0, 32.68], [4.99, 1.73, 32.16], [3.99, 0.0, 30.46], [4.95, 1.72, 28.6], [5.83, 0.0, 27.79], [6.02, 3.48, 45.24], [4.98, 5.21, 44.67], [3.96, 3.47, 42.88], [4.99, 5.21, 41.09], [6.03, 3.48, 40.58], [4.97, 5.21, 38.95], [6.02, 3.48, 38.42], [3.94, 3.48, 36.63], [6.02, 3.48, 34.83], [4.97, 5.21, 34.3], [6.05, 3.48, 32.67], [4.99, 5.22, 32.16], [4.0, 3.48, 30.43], [4.95, 5.23, 28.6], [5.39, 3.48, 27.6], [2.93, 1.74, 45.24], [1.89, 3.48, 44.67], [0.86, 1.74, 42.88], [1.89, 3.47, 41.09], [2.94, 1.74, 40.58], [1.87, 3.48, 38.95], [2.92, 1.74, 38.42], [0.85, 1.74, 36.63], [2.92, 1.74, 34.83], [1.87, 3.48, 34.3], [2.92, 1.75, 32.68], [1.88, 3.48, 32.16], [0.83, 1.77, 30.28], [2.18, 3.48, 28.6], [3.01, 1.66, 28.24], [2.93, 5.21, 45.24], [1.89, 0.0, 44.67], [0.86, 5.21, 42.88], [1.89, 0.0, 41.09], [2.94, 5.21, 40.58], [1.87, 0.0, 38.95], [2.92, 5.21, 38.42], [0.85, 5.21, 36.63], [2.92, 5.21, 34.83], [1.87, 0.0, 34.3], [2.92, 5.21, 32.68], [1.91, 0.01, 32.15], [0.83, 5.18, 30.28], [1.89, 0.01, 28.56], [3.01, 5.29, 28.25]], "relaxed_positions_A": [[5.01, 3.47, 6.6], [5.84, 0.0, 6.6], [1.53, 6.94, 7.93], [3.13, 3.47, 7.93], [6.17, 3.47, 7.77], [4.67, 6.94, 7.77], [1.12, 2.18, 7.72], [3.53, 1.29, 7.73], [1.13, 4.76, 7.72], [3.53, 5.65, 7.72], [5.71, 6.94, 9.16], [5.14, 3.47, 9.16], [2.0, 6.94, 10.05], [2.66, 3.47, 10.05], [4.67, 3.47, 11.33], [6.18, 0.0, 11.33], [3.09, 6.94, 11.36], [1.56, 3.47, 11.36], [4.17, 5.64, 11.37], [0.47, 4.78, 11.36], [4.18, 1.3, 11.36], [0.48, 2.17, 11.36], [2.64, 3.47, 12.67], [2.0, 0.0, 12.67], [5.1, 3.47, 13.52], [5.74, 6.95, 13.52], [1.55, 0.0, 14.83], [3.1, 3.47, 14.83], [0.0, 3.47, 14.83], [4.65, 0.0, 14.83], [1.1, 2.16, 14.83], [3.55, 1.31, 14.83], [1.1, 4.78, 14.83], [3.55, 5.64, 14.83], [5.74, 0.0, 16.14], [5.1, 3.47, 16.14], [2.0, 0.0, 17.0], [2.64, 3.47, 17.0], [4.65, 3.47, 18.31], [0.0, 0.0, 18.31], [3.1, 0.0, 18.31], [1.55, 3.47, 18.31], [4.19, 5.64, 18.31], [0.45, 4.78, 18.31], [4.19, 1.31, 18.31], [0.45, 2.16, 18.31], [2.64, 3.47, 19.62], [2.0, 0.0, 19.62], [5.1, 3.47, 20.47], [5.74, 6.95, 20.47], [1.54, 0.0, 21.76], [3.1, 3.47, 21.76], [6.19, 3.47, 21.79], [4.65, 0.0, 21.79], [1.09, 2.17, 21.78], [3.56, 1.31, 21.76], [1.09, 4.78, 21.78], [3.56, 5.64, 21.76], [5.72, 0.0, 23.12], [5.1, 3.47, 23.1], [2.08, 0.0, 23.88], [2.66, 3.48, 23.91], [4.64, 3.48, 25.31], [6.13, 0.0, 25.33], [3.07, 0.0, 25.24], [1.49, 3.48, 25.14], [4.18, 5.64, 25.38], [0.4, 4.79, 25.18], [4.18, 1.31, 25.38], [0.4, 2.16, 25.18], [2.52, 3.48, 26.47], [1.87, 0.0, 26.43], [6.03, 0.0, 45.2], [4.99, 1.74, 44.63], [3.97, 0.0, 42.84], [4.99, 1.74, 41.05], [6.04, 0.0, 40.54], [4.98, 1.74, 38.91], [6.02, 0.0, 38.38], [3.95, 0.0, 36.59], [6.02, 0.0, 34.79], [4.97, 1.74, 34.26], [6.08, 0.0, 32.64], [5.0, 1.73, 32.12], [4.0, 0.0, 30.42], [4.95, 1.72, 28.52], [5.82, 0.0, 27.7], [6.03, 3.48, 45.2], [4.99, 5.21, 44.63], [3.97, 3.47, 42.84], [4.99, 5.21, 41.05], [6.04, 3.47, 40.54], [4.98, 5.21, 38.91], [6.02, 3.48, 38.38], [3.95, 3.47, 36.59], [6.02, 3.48, 34.79], [4.97, 5.21, 34.26], [6.06, 3.48, 32.64], [5.0, 5.22, 32.12], [4.01, 3.48, 30.39], [4.95, 5.23, 28.52], [5.34, 3.48, 27.52], [2.93, 1.74, 45.2], [1.89, 3.47, 44.63], [0.87, 1.74, 42.84], [1.9, 3.47, 41.05], [2.94, 1.74, 40.54], [1.88, 3.47, 38.91], [2.93, 1.74, 38.38], [0.85, 1.74, 36.59], [2.93, 1.74, 34.79], [1.88, 3.48, 34.26], [2.92, 1.74, 32.64], [1.89, 3.48, 32.12], [0.84, 1.77, 30.23], [2.2, 3.48, 28.56], [3.01, 1.66, 28.2], [2.93, 5.21, 45.2], [1.89, 0.0, 44.63], [0.87, 5.21, 42.84], [1.9, 0.0, 41.05], [2.94, 5.21, 40.54], [1.88, 0.0, 38.91], [2.93, 5.21, 38.38], [0.85, 5.21, 36.59], [2.93, 5.21, 34.79], [1.88, 0.0, 34.26], [2.92, 5.21, 32.64], [1.91, 0.0, 32.11], [0.84, 5.18, 30.23], [1.9, 0.0, 28.52], [3.01, 5.3, 28.2]], "largest_force_eV_per_A": 0.049}, "run_times": ["structure search with the learned potential PET-MAD and D3 (132 atoms): 369 s on 16 vCPUs (AMD EPYC).", "r²SCAN+rVV10 potentials and edges of a bulk crystal in our DFT code (12 atoms): 6 s on 16 vCPUs (AMD EPYC).", "HSE06 band edges of a bulk crystal in our DFT code (12 atoms): 53 s on 16 vCPUs (AMD EPYC).", "r²SCAN+rVV10 potentials and edges of a bulk crystal in our DFT code (10 atoms): 7 s on 16 vCPUs (Intel Xeon).", "HSE06 band edges of a bulk crystal in our DFT code (10 atoms): 10 s on 16 vCPUs (AMD EPYC).", "r²SCAN+rVV10 relaxation of a slab in our DFT code, 2 runs (72 to 132 atoms): 150 to 1,353 s each on 16 vCPUs (AMD EPYC, Intel Xeon).", "r²SCAN+rVV10 single point of a slab in our DFT code, 2 runs (72 to 132 atoms): 136 to 699 s each on 16 vCPUs (AMD EPYC, Intel Xeon).", "r²SCAN+rVV10 relaxation of a slab in our DFT code (60 atoms): 32 s on 16 vCPUs (AMD EPYC).", "r²SCAN+rVV10 single point of a slab in our DFT code (60 atoms): 36 s on 16 vCPUs (Intel Xeon)."]}